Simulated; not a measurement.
{"material": "Pbam PbZrO₃(001) on Fd-3m Ge(110)", "family": "junctions of semiconductors and insulators", "design": {"substrate": "Ge", "film": "PbZrO3", "fit": 1}, "method": "One abrupt interface between two stoichiometric slabs in vacuum, at 0 K, with the film strained to the substrate. Indices are on the axes of each space group's standard setting. Each crystal was relaxed beforehand in r²SCAN+rVV10 in VASP. The learned potential PET-MAD ranked its faces and endings, and with D3 chose the arrangement, and but for magnetic metals and some other magnets set the film's thinning and inner displacements and each slab's far face, which DFT holds as they are. r²SCAN+rVV10 in our DFT code (PAW, 480 eV, dipole correction) relaxed up to 6 Å on each side of the interface, and the same atoms of each slab alone, for up to three pairs of endings. The values are those of the pair with the highest work of separation less the cost of its two cuts, which is the potential's less what the bare slabs gain in DFT. Band edges are those of the unstrained bulk crystals in HSE06, plus any spin–orbit shift from r²SCAN in VASP, lined up by the atoms' potentials in each slab's middle, and followed to the interface along any field there.", "check_against_measurements": {"summary": "The valence offsets were compared with published measurements on 103 pairs, whatever face was measured, and the conduction offsets on 40, many of them derived from measured gaps. They were 0.91 and 0.93 eV off (root mean square). Half of the valence offsets were within 0.38 eV, but 19 missed by over 1 eV, and the worst by 3.9 eV. Sorted afterwards, those with a face that is said to be made neutral by a partly filled plane, or with a warning of a field, did no better than predicting no change, and those with a gap of over 6 eV were about 1.2 eV off. The work and the dipole are unchecked. About a fifth of the library was added after this comparison: most of its magnets, ordered alloys and semimetals, every crystal of over 24 atoms, and those with Pr, Nd or a noble gas.", "properties": {"valence offset": {"bar": "missed, with a mean error in a change of 0.92 eV, against a bar of 0.35 and 1.76 for predicting no change", "least_change_taken_as_resolved": "0.95 eV"}, "conduction offset": {"bar": "missed, with a mean error in a change of 0.70 eV, against a bar of 0.35 and 1.42 for predicting no change", "least_change_taken_as_resolved": "0.95 eV"}}}, "known_limit": "Our DFT code often warns that a k-mesh, which is shifted off Γ, lacks the crystal's symmetry. For 107 bulk crystals with that warning, the HSE06 gaps were within 0.1 eV of VASP's. Its effect on the slabs is untested.", "warnings": ["Only those faces of PbZrO₃ that have small cells were tried, so it may have one of lower energy.", "Nothing tests how far the two crystals would react in time, or whether this interface could be grown. Other faces, endings or oxygen contents can give very different values."], "caution": "Some of these results are doubtful; see the notes after them.", "substrate": {"formula": "Ge", "space_group": "Fd-3m", "lattice_lengths_A": [5.658, 5.658, 5.658], "face": "(110)", "cells_in_the_ending": 1, "outer_planes_before_relaxing": "Ge₂, Ge₂ at 2.0 Å", "hse06_gap_eV": 0.67, "r2scan_rvv10_gap_without_spin_orbit_coupling_eV": 0.44, "spin_orbit_coupling_included": true, "bare_ionisation_energy_eV": 4.73, "bare_electron_affinity_eV": 4.06}, "film": {"formula": "PbZrO3", "space_group": "Pbam", "lattice_lengths_A": [5.88, 11.804, 8.193], "face": "(001)", "cells_in_the_ending": 1, "outer_planes_before_relaxing": "Zr₄O₄, O₄ at 0.5 Å, Pb₄O₄ at 2.3 Å", "on_the_relaxed_bare_face": "each element's outermost atom lies at a depth of 0.0 Å for O, 0.4 Å for Zr and 2.2 Å for Pb", "note": "The lattice lengths are the unstrained crystal's, and the bare levels the strained film's.", "hse06_gap_eV": 3.53, "r2scan_rvv10_gap_without_spin_orbit_coupling_eV": 3.12, "spin_orbit_coupling_included": true, "bare_ionisation_energy_eV": 5.84, "bare_electron_affinity_eV": 2.3}, "fit": "1 cell of PbZrO₃(001) on 3 of Ge(110), with [100] along [001], in 67.9 Å² and 192 atoms; the film is strained by +1.7% and −3.8% in the plane and +0.7% along its normal", "values": {"valence_offset_eV": -2.53, "conduction_offset_eV": 0.33, "work_of_separation_J_per_m2": 0.92, "shortest_distance_across_A": 1.88, "interface_dipole_eV": -1.43, "alignment": "straddling (type I), with the lower conduction edge in Ge and the higher valence edge in Ge"}, "standard_errors": {"work_of_separation_J_per_m2": 0.01, "valence_offset_eV": 0.02, "conduction_offset_eV": 0.02, "interface_dipole_eV": 0.01}, "definitions": {"valence_offset_eV": "The film's valence edge less the substrate's.", "conduction_offset_eV": "The film's conduction edge less the substrate's.", "work_of_separation_J_per_m2": "The energy to part the interface into two relaxed slabs, with the film still strained.", "shortest_distance_across_A": "The shortest distance between an atom of the substrate and one of the film.", "interface_dipole_eV": "How far joining raises the film's levels against the substrate's, from where a common vacuum level puts them.", "standard_errors": "Rough allowances for tied endings, a field in a slab, charge in r²SCAN's bands or a semimetal's gap on the k-mesh. They aren't statistical, and leave out the method's own error."}, "search": ["the learned potential PET-MAD, with D3's dispersion, relaxed 30 placings of 3 pairs of endings, and has a work of separation of 0.99 J/m² for this one", "Ge ends, before relaxing and in one cell of its face, in Ge₂, Ge₂ at 2.0 Å", "PbZrO₃ ends, before relaxing and in one cell of its face, in Zr₄O₄, O₄ at 0.5 Å, Pb₄O₄ at 2.3 Å", "the far face of Ge, away from the interface, is capped with hydrogen, which the count of atoms includes"], "other_endings": ["in the same DFT with PbZrO₃ ending in O₄, Zr₄O₄ at 0.5 Å, Pb₄O₄ at 2.4 Å, which ranks 0.02 J/m² behind: valence offset −2.57 eV, conduction offset +0.29 eV, dipole −1.40 eV and work of separation 0.94 J/m², with a bare ionisation energy of 5.90 eV for PbZrO₃ and O–Ge nearest across (its joined cell's furthest atom, of Ge, moved 0.38 Å; less sure, for next to no gap in the joined cell)", "in the same DFT with PbZrO₃ ending in Pb₄O₄, Zr₄O₄ at 1.9 Å, O₄ at 2.3 Å, which ranks 0.33 J/m² behind: valence offset −2.46 eV, conduction offset +0.40 eV, dipole −1.87 eV and work of separation 0.58 J/m², with a bare ionisation energy of 5.32 eV for PbZrO₃ and O–Ge nearest across (its joined cell's furthest atom, of Ge, moved 0.71 Å)", "another pair of endings ties with the first, in this ranking or in the potential's alone, so its values could have come first"], "bonding": "shortest distance across 1.88 Å (O–Ge, the film's atom first); contacts within 1.17 times their covalent radii and 0.7 Å of both atoms' shortest: O–Ge 2.9 per nm² at 1.88–1.89 Å, Zr–Ge 5.9 per nm² at 2.90–3.04 Å", "structure": {"cell_A": [[0.0, 5.658, 0.0], [-12.002, 0.0, 0.0], [0.0, 0.0, 60.48]], "symbols": "Ge Ge Ge Ge Ge Ge Ge Ge Ge Ge Ge Ge Ge Ge Ge Ge Ge Ge Ge Ge Ge Ge H H Ge Ge Ge Ge Ge Ge Ge Ge Ge Ge Ge Ge Ge Ge Ge Ge Ge Ge Ge Ge Ge Ge H H Ge Ge Ge Ge Ge Ge Ge Ge Ge Ge Ge Ge Ge Ge Ge Ge Ge Ge Ge Ge Ge Ge H H Pb Pb Pb Pb O O O O O O O O Zr Zr Zr Zr O O O O Pb Pb Pb Pb O O O O O O O O Zr Zr Zr Zr O O O O Pb Pb Pb Pb O O O O O O O O Zr Zr Zr Zr O O O O Pb Pb Pb Pb O O O O O O O O Zr Zr Zr Zr O O O O Pb Pb Pb Pb O O O O O O O O Zr Zr Zr Zr O O O O Pb Pb Pb Pb O O O O O O O O Zr Zr Zr Zr O O O O", "substrate_atoms": 72, "positions_from_the_learned_potential_A": [[-6.0, 4.23, 8.23], [-8.0, 2.85, 8.23], [-8.0, 1.42, 10.2], [-6.0, 0.0, 10.2], [-6.0, 4.25, 12.2], [-8.0, 2.83, 12.2], [-8.0, 1.41, 14.2], [-6.0, 5.66, 14.2], [-6.0, 4.24, 16.2], [-8.0, 2.83, 16.2], [-8.0, 1.41, 18.2], [-6.0, 0.0, 18.2], [-6.0, 4.24, 20.2], [-8.0, 2.83, 20.2], [-8.0, 1.41, 22.2], [-6.0, 5.66, 22.2], [-6.0, 4.21, 24.18], [-8.02, 2.8, 24.25], [-7.98, 1.39, 26.29], [-6.01, 5.62, 26.17], [-6.0, 4.58, 28.37], [-7.87, 2.94, 28.25], [-6.0, 5.14, 6.98], [-7.99, 1.94, 6.99], [-2.0, 4.23, 8.23], [-4.0, 2.85, 8.23], [-4.0, 1.42, 10.2], [-2.0, 0.0, 10.2], [-2.0, 4.25, 12.2], [-4.0, 2.83, 12.2], [-4.0, 1.41, 14.2], [-2.0, 5.66, 14.2], [-2.0, 4.24, 16.2], [-4.0, 2.83, 16.2], [-4.0, 1.41, 18.2], [-2.0, 0.0, 18.2], [-2.0, 4.24, 20.2], [-4.0, 2.83, 20.2], [-4.0, 1.41, 22.2], [-2.0, 5.66, 22.2], [-2.02, 4.27, 24.25], [-3.99, 2.81, 24.21], [-4.02, 1.41, 26.23], [-1.98, 0.02, 26.29], [-1.86, 4.12, 28.25], [-4.1, 3.02, 28.03], [-2.0, 5.14, 6.98], [-3.99, 1.94, 6.99], [-10.0, 4.23, 8.23], [-12.0, 2.85, 8.23], [-12.0, 1.42, 10.2], [-10.0, 0.0, 10.2], [-10.0, 4.25, 12.2], [-12.0, 2.83, 12.2], [0.0, 1.41, 14.2], [-10.0, 5.66, 14.2], [-10.0, 4.24, 16.2], [0.0, 2.83, 16.2], [0.0, 1.41, 18.2], [-10.0, 0.0, 18.2], [-10.0, 4.24, 20.2], [0.0, 2.83, 20.2], [0.0, 1.41, 22.2], [-10.0, 5.66, 22.2], [-9.99, 4.26, 24.21], [-0.0, 2.86, 24.18], [-0.0, 1.46, 26.17], [-10.02, 0.0, 26.22], [-10.1, 4.07, 28.05], [-11.99, 2.48, 28.37], [-10.0, 5.14, 6.98], [-11.99, 1.94, 6.99], [-3.79, 0.45, 53.5], [-6.45, 3.78, 53.49], [-0.44, 3.29, 53.48], [-9.79, 0.95, 53.49], [-6.08, 0.32, 53.36], [-4.16, 3.91, 53.36], [-10.15, 3.15, 53.36], [-0.08, 1.09, 53.36], [-2.42, 5.32, 51.68], [-7.82, 4.56, 51.68], [-8.43, 1.73, 51.67], [-1.82, 2.5, 51.68], [-0.65, 0.7, 51.38], [-9.59, 3.53, 51.38], [-6.65, 0.71, 51.38], [-3.59, 3.53, 51.38], [-11.12, 4.95, 51.34], [-5.13, 2.13, 51.33], [-5.12, 4.95, 50.81], [-11.13, 2.12, 50.81], [-3.68, 0.48, 49.3], [-6.55, 3.75, 49.31], [-0.55, 3.32, 49.29], [-9.68, 0.92, 49.3], [-7.02, 0.59, 49.31], [-3.23, 3.65, 49.31], [-9.23, 3.42, 49.31], [-1.01, 0.8, 49.31], [-5.12, 4.95, 47.67], [-11.12, 2.12, 47.67], [-11.12, 4.94, 47.42], [-5.12, 2.12, 47.45], [-9.61, 3.57, 47.25], [-0.63, 0.67, 47.25], [-3.62, 3.49, 47.25], [-6.62, 0.74, 47.25], [-7.96, 4.74, 46.97], [-2.29, 5.15, 46.97], [-1.96, 2.33, 46.97], [-8.29, 1.91, 46.98], [-3.56, 0.51, 45.18], [-6.67, 3.73, 45.19], [-0.63, 3.35, 45.18], [-9.6, 0.88, 45.19], [-6.24, 0.44, 45.18], [-4.0, 3.8, 45.18], [-10.0, 3.25, 45.18], [-0.24, 0.99, 45.18], [-2.28, 5.15, 43.4], [-7.96, 4.74, 43.4], [-8.29, 1.91, 43.39], [-1.96, 2.32, 43.39], [-0.63, 0.67, 43.12], [-9.61, 3.57, 43.12], [-6.62, 0.75, 43.12], [-3.62, 3.49, 43.12], [-11.12, 4.95, 42.94], [-5.12, 2.12, 42.92], [-5.12, 4.95, 42.7], [-11.13, 2.12, 42.7], [-3.65, 0.47, 41.05], [-6.58, 3.77, 41.06], [-0.55, 3.32, 41.06], [-9.68, 0.92, 41.06], [-7.02, 0.57, 41.06], [-3.22, 3.67, 41.06], [-9.24, 3.43, 41.06], [-1.0, 0.81, 41.06], [-5.12, 4.95, 39.42], [-11.12, 2.12, 39.42], [-11.12, 4.94, 39.17], [-5.12, 2.12, 39.19], [-9.61, 3.57, 39.0], [-0.63, 0.67, 39.0], [-3.62, 3.49, 39.0], [-6.62, 0.74, 39.0], [-7.96, 4.74, 38.71], [-2.29, 5.15, 38.71], [-1.96, 2.33, 38.72], [-8.29, 1.91, 38.72], [-3.56, 0.51, 36.93], [-6.67, 3.73, 36.93], [-0.63, 3.35, 36.93], [-9.6, 0.88, 36.93], [-6.24, 0.44, 36.93], [-4.0, 3.8, 36.93], [-10.0, 3.25, 36.93], [-0.24, 0.99, 36.93], [-2.22, 5.1, 35.27], [-7.98, 4.78, 35.08], [-8.22, 1.95, 35.26], [-1.98, 2.28, 35.08], [-0.61, 0.68, 34.87], [-9.6, 3.51, 34.87], [-6.61, 0.74, 34.88], [-3.6, 3.54, 34.88], [-11.18, 4.82, 34.68], [-5.17, 2.23, 34.66], [-5.05, 5.05, 34.48], [-11.05, 2.0, 34.48], [-3.7, 0.61, 32.85], [-6.56, 3.53, 32.8], [-0.55, 3.55, 32.81], [-9.69, 0.79, 32.85], [-6.97, 0.98, 32.78], [-3.15, 3.83, 32.81], [-9.15, 3.22, 32.81], [-0.97, 0.42, 32.79], [-4.95, 5.12, 31.23], [-10.95, 1.93, 31.23], [-11.17, 4.79, 31.15], [-5.17, 2.27, 31.12], [-9.61, 3.57, 30.83], [-0.6, 0.74, 30.81], [-3.61, 3.48, 30.84], [-6.61, 0.67, 30.81], [-8.08, 4.93, 30.91], [-1.97, 4.92, 29.96], [-2.08, 2.13, 30.9], [-7.98, 2.13, 29.95]], "relaxed_positions_A": [[-6.0, 4.23, 8.23], [-8.0, 2.85, 8.23], [-8.0, 1.42, 10.2], [-6.0, 0.0, 10.2], [-6.0, 4.25, 12.2], [-8.0, 2.83, 12.2], [-8.0, 1.41, 14.2], [-6.0, 5.66, 14.2], [-6.0, 4.24, 16.2], [-8.0, 2.83, 16.2], [-8.0, 1.41, 18.2], [-6.0, 0.0, 18.2], [-6.0, 4.24, 20.2], [-8.0, 2.83, 20.2], [-8.0, 1.41, 22.2], [-6.0, 5.66, 22.2], [-6.0, 4.22, 24.19], [-8.01, 2.8, 24.25], [-8.0, 1.38, 26.29], [-5.99, 5.62, 26.18], [-6.04, 4.59, 28.38], [-7.89, 2.94, 28.23], [-6.0, 5.14, 6.98], [-7.99, 1.94, 6.99], [-2.0, 4.23, 8.23], [-4.0, 2.85, 8.23], [-4.0, 1.42, 10.2], [-2.0, 0.0, 10.2], [-2.0, 4.25, 12.2], [-4.0, 2.83, 12.2], [-4.0, 1.41, 14.2], [-2.0, 5.66, 14.2], [-2.0, 4.24, 16.2], [-4.0, 2.83, 16.2], [-4.0, 1.41, 18.2], [-2.0, 0.0, 18.2], [-2.0, 4.24, 20.2], [-4.0, 2.83, 20.2], [-4.0, 1.41, 22.2], [-2.0, 5.66, 22.2], [-2.01, 4.26, 24.25], [-3.99, 2.82, 24.19], [-4.02, 1.43, 26.23], [-2.0, 0.02, 26.29], [-1.87, 4.13, 28.24], [-4.11, 3.09, 27.98], [-2.0, 5.14, 6.98], [-3.99, 1.94, 6.99], [-10.0, 4.23, 8.23], [-12.0, 2.85, 8.23], [-12.0, 1.42, 10.2], [-10.0, 0.0, 10.2], [-10.0, 4.25, 12.2], [-12.0, 2.83, 12.2], [0.0, 1.41, 14.2], [-10.0, 5.66, 14.2], [-10.0, 4.24, 16.2], [0.0, 2.83, 16.2], [0.0, 1.41, 18.2], [-10.0, 0.0, 18.2], [-10.0, 4.24, 20.2], [0.0, 2.83, 20.2], [0.0, 1.41, 22.2], [-10.0, 5.66, 22.2], [-9.99, 4.25, 24.19], [-0.0, 2.85, 24.19], [0.01, 1.45, 26.18], [-10.03, -0.02, 26.22], [-10.11, 4.04, 28.03], [-12.01, 2.49, 28.37], [-10.0, 5.14, 6.98], [-11.99, 1.94, 6.99], [-3.79, 0.46, 53.49], [-6.45, 3.78, 53.49], [-0.44, 3.3, 53.48], [-9.79, 0.95, 53.48], [-6.08, 0.33, 53.35], [-4.15, 3.92, 53.35], [-10.15, 3.16, 53.35], [-0.08, 1.1, 53.35], [-2.41, 5.33, 51.68], [-7.81, 4.57, 51.67], [-8.42, 1.74, 51.66], [-1.82, 2.5, 51.67], [-0.65, 0.71, 51.37], [-9.59, 3.54, 51.37], [-6.65, 0.71, 51.37], [-3.59, 3.54, 51.37], [-11.12, 4.95, 51.33], [-5.13, 2.14, 51.32], [-5.11, 4.96, 50.8], [-11.12, 2.13, 50.8], [-3.68, 0.49, 49.29], [-6.55, 3.76, 49.3], [-0.55, 3.33, 49.29], [-9.68, 0.93, 49.29], [-7.01, 0.6, 49.3], [-3.22, 3.66, 49.3], [-9.23, 3.43, 49.3], [-1.01, 0.81, 49.3], [-5.12, 4.95, 47.66], [-11.12, 2.13, 47.66], [-11.12, 4.95, 47.42], [-5.12, 2.12, 47.44], [-9.61, 3.57, 47.25], [-0.63, 0.68, 47.24], [-3.62, 3.5, 47.24], [-6.62, 0.75, 47.25], [-7.96, 4.75, 46.96], [-2.28, 5.16, 46.96], [-1.95, 2.33, 46.97], [-8.28, 1.92, 46.97], [-3.56, 0.52, 45.17], [-6.67, 3.74, 45.18], [-0.62, 3.36, 45.17], [-9.6, 0.89, 45.18], [-6.24, 0.44, 45.18], [-4.0, 3.81, 45.18], [-10.0, 3.25, 45.18], [-0.24, 0.99, 45.18], [-2.28, 5.16, 43.4], [-7.95, 4.75, 43.39], [-8.29, 1.91, 43.38], [-1.96, 2.33, 43.39], [-0.62, 0.68, 43.11], [-9.61, 3.57, 43.11], [-6.62, 0.75, 43.11], [-3.62, 3.5, 43.11], [-11.12, 4.96, 42.94], [-5.12, 2.13, 42.91], [-5.12, 4.96, 42.69], [-11.12, 2.13, 42.69], [-3.65, 0.48, 41.05], [-6.58, 3.77, 41.05], [-0.55, 3.32, 41.05], [-9.68, 0.93, 41.05], [-7.02, 0.57, 41.05], [-3.22, 3.68, 41.05], [-9.24, 3.44, 41.05], [-1.0, 0.81, 41.05], [-5.12, 4.95, 39.41], [-11.12, 2.13, 39.41], [-11.12, 4.95, 39.16], [-5.12, 2.12, 39.19], [-9.61, 3.57, 38.99], [-0.63, 0.68, 38.99], [-3.62, 3.5, 38.99], [-6.62, 0.75, 38.99], [-7.96, 4.75, 38.71], [-2.28, 5.16, 38.71], [-1.95, 2.33, 38.71], [-8.28, 1.92, 38.72], [-3.56, 0.52, 36.92], [-6.67, 3.74, 36.93], [-0.62, 3.36, 36.92], [-9.6, 0.89, 36.93], [-6.24, 0.44, 36.92], [-4.0, 3.81, 36.92], [-10.0, 3.25, 36.92], [-0.24, 0.99, 36.92], [-2.22, 5.13, 35.26], [-7.96, 4.77, 35.07], [-8.23, 1.94, 35.26], [-1.96, 2.31, 35.07], [-0.61, 0.68, 34.86], [-9.59, 3.52, 34.87], [-6.6, 0.75, 34.86], [-3.6, 3.56, 34.88], [-11.18, 4.83, 34.68], [-5.18, 2.25, 34.66], [-5.04, 5.07, 34.47], [-11.04, 2.01, 34.48], [-3.69, 0.64, 32.85], [-6.55, 3.55, 32.79], [-0.55, 3.53, 32.79], [-9.68, 0.78, 32.85], [-6.97, 0.98, 32.78], [-3.13, 3.86, 32.81], [-9.13, 3.22, 32.81], [-0.97, 0.44, 32.78], [-4.96, 5.13, 31.25], [-10.96, 1.95, 31.25], [-11.16, 4.8, 31.13], [-5.15, 2.28, 31.1], [-9.6, 3.57, 30.85], [-0.59, 0.74, 30.79], [-3.59, 3.51, 30.85], [-6.6, 0.68, 30.79], [-8.08, 4.95, 30.91], [-1.99, 4.93, 29.94], [-2.08, 2.13, 30.9], [-7.99, 2.15, 29.94]], "largest_force_eV_per_A": 0.044}, "notes_on_the_results": {"warnings": ["The joined cell has next to no gap in r²SCAN, so the offsets depend on how the states there are filled."]}, "run_times": ["structure search with the learned potential PET-MAD and D3 (192 atoms): 412 s on 16 vCPUs (AMD EPYC).", "r²SCAN+rVV10 potentials and edges of a bulk crystal in our DFT code, 2 runs (2 to 40 atoms): 3 to 16 s each on 16 vCPUs (AMD EPYC, Intel Xeon).", "HSE06 band edges of a bulk crystal in our DFT code (2 atoms): 4 s on 16 vCPUs (AMD EPYC).", "HSE06 band edges of a bulk crystal in our DFT code (40 atoms): 50 s on 60 vCPUs (AMD EPYC).", "r²SCAN+rVV10 relaxation of a slab in our DFT code, 7 runs (72 to 192 atoms): 108 to 2,746 s each on 16 vCPUs (AMD EPYC, Intel Xeon).", "r²SCAN+rVV10 single point of a slab in our DFT code, 7 runs (72 to 192 atoms): 34 to 312 s each on 16 vCPUs (AMD EPYC, Intel Xeon)."]}